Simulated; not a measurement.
{"film": "amorphous In–Ga oxide (In:Ga = 1:5)", "defect": "one H in an oxygen vacancy", "series": "Single H atoms in oxygen vacancies in amorphous In–Ga oxide (In:Ga = 1:5), from site to site", "method": "Plane-wave PAW DFT in our DFT code, at the one k-point (¼, ¼, ¼) and at the film's own fixed lattice. r²SCAN found the structures, with the middle of a smooth cutoff at 330 eV in the searches and then at 540 eV. HSE06, DD-PBE0 and HISS are single points at those structures, at 510 eV. DD-PBE0 has 1/ε∞ = 0.298 of exact exchange, by the film's calculated ε∞, and HISS is a double range-separated hybrid. An even number of electrons was relaxed without spin, and then tested for a lower magnetic state in r²SCAN, but in the hybrids only at saddles with a narrow gap. \"HSE06, relaxed\" is no single point, but has each structure converged again in HSE06. At each charge DFT relaxed starting structures about the site, and for a full shell that stayed there a learned potential proposed more. The lowest form at the site was taken, which needn't be the lowest in the cell. Where hops were searched, it then settled, step by step, into any lower minimum that it reaches with its electrons kept, either over less than 0.2 eV or, if that minimum is no hop away, by a way no higher than its lowest hop. Values are for the settled form unless they say otherwise. Only forms with the H on metal were searched, and a hydroxyl beside trapped electrons may lie lower. Further electrons count as the defect's if a metal within 4.2 Å of the H has a good share of them, so their trap may be a new bond beside it. Some starts at −1 moved metals or an O by 1 to 3 Å to make room for one, and how fast such a form arises is unknown. The learned potential followed up only the first round of those starts, and only where that gave a new or lower form. A hop moves an O or H by over 1.5 Å to another site, or changes what an H is bonded to. It keeps any trapped electrons at every minimum and saddle on its way, and in r²SCAN has a barrier back of at least 0.15 eV. Its barrier is r²SCAN's highest saddle over the start, with no zero-point energy or correction for images. Where it has several, those within 0.1 eV of that one were tested too, and some lower ones, as where its prefactor is large. Its rate adds the waiting time over any of them that lengthens the wait by a quarter or more in some method. An untested one may still be the slowest. A rate is along that one way, and counts no time in any minimum but the start. A hop's end may fall further. A single hop may be undone, so these aren't the activation energies of diffusion. Climbing-image nudged elastic bands (NEBs) ran towards the likeliest neighbouring minima. A saddle was sought at each hump, and any that converged was relaxed down both sides, until saddles, or NEBs with no hump, joined the two ends, or a few rounds had run. The lowest hops found are given, with each sort of end in turn. Rates are from harmonic transition-state theory with quantum modes and no thermal expansion, times Skodje and Truhlar's tunnelling factor for a parabolic barrier. A prefactor is one saddle's rate divided by exp(−barrier/kT), so it includes the zero-point energy, which the barrier leaves out. Every method's rate has r²SCAN's prefactor, in which any other mode within 15 cm⁻¹ of zero counts as 15. The modes are the whole cell's, at the lower cutoff. Structures and charges are r²SCAN's. In, Ga and Zn count as bonded to O within 2.65, 2.35 and 2.5 Å, and to H within 2.45, 2.2 and 2.25. A bond to O is broken or made if it passes that by 0.15 Å on both sides. Coordinates are in Å from the O, the vacant site, the H or the middle of two H.", "film's_making": "The film is modelled by 8 cubic, periodic and stoichiometric cells of 180 atoms, with no surface and no hydrogen of their own. A learned potential cooled each from a melt, at 10 K/ps from 1,900 to 700 K, at no pressure. r²SCAN relaxed the cells to zero pressure, though a cube keeps a shear stress of about 1 GPa, and aged them: it put a vacancy (neutral, and +2) or a proton at each O, or a hydride beside each metal atom, relaxed, undid that and relaxed again, and kept any form that was over 0.04 eV lower with no O–O or metal–metal bond. A wider search can still find lower ones. A sputtered or ALD film isn't made so, and its structure may differ.", "known_errors": "At 34 sites r²SCAN's search was repeated with twice the effort and another seed. Of their 50 lowest barriers, 37 stayed within 0.05 eV. The rest moved by a median of 24%, and three several-fold, mostly as the defect began in another form. At the full cutoff and with opposite finite differences, 12 hops' r²SCAN prefactors moved by 0.08 of a decade (root mean square; 20%), but the harmonic approximation itself wasn't tested. Converged again in cells eight times as large, in r²SCAN at the lower cutoff, 61 barriers moved by 0.10 eV (root mean square; 12% of their mean), and most where the defect rearranges the film widely. Nine more had saddles whose filled level lay over r²SCAN's conduction edge or within 0.3 eV of it, and at least four of those ionised. Even with their electrons kept at the defect, the nine fell by 25% on average (17% in HSE06 at those structures), and two by over 75%. At the same structures, 31 r²SCAN barriers differed in VASP by 0.05 eV (root mean square; 6%). Against the RPA at the same structures, 36 barriers of defects with H were on average 12% lower in r²SCAN, and 7 to 8% in HSE06 and DD-PBE0, while HISS's scattered by 12%. For 24 of bare vacancies, the root mean square difference was 5% in HSE06 and DD-PBE0, 10% in r²SCAN and 14% in HISS.", "lab_check": "We found no measured barrier or rate that is known to be this defect's, so these values are unchecked. Models of films' anneals and transistors' drift that were built on like calculations have missed their tests against measurements.", "cell": {"atoms": "In12 Ga60 O108", "side_Å": 12.96, "film's_density_g/cm³": 5.5}, "site": "cell 5, site 147 (Ga3), an O that was chosen at random, apart from its cell's others", "charges": [{"charge": "+1", "start": {"vacant_O_site_in_the_perfect_film": {"its_metals_(and_how_many_O_each_has)": "Ga at 1.85 Å (4 O), Ga at 1.90 Å (5 O), Ga at 1.91 Å (5 O)", "Bader_charge_e": -1.32, "electron's_potential_energy_over_the_mean_at_O_eV": -0.59}, "hydrogen_is": "H on metal", "hydrogen": [{"nearest_O_Å": 2.322, "its_metals": "Ga at 1.59 Å (4 O), Ga at 1.89 Å (4 O)", "Bader_charge_e": -0.47}]}, "search": "73 relaxations at neighbouring places, 52 NEBs and 57 saddles", "ionising": "It can give electrons to the conduction band, as it becomes a hydroxyl. In r²SCAN the lowest such way found has its top 1.97 eV over the start. That is only an upper bound, and has no rate, since the band lies well over its true edge at this k-point.", "hops": [{"hop": "from H on metal to a hydroxyl", "saddles_on_the_way": 3, "H_moves_Å": [2.28], "film's_change": {"furthest_move": "Ga by 1.41 Å", "move_over_0.5_Å": "1 Ga and 5 O", "bonds_broken": "7 Ga–O", "bonds_made": "2 Ga–O"}, "saddle": {"its_unstable_mode_moves_most": "H", "hydrogen": [{"nearest_O_Å": 1.376, "next_O_Å": 2.7, "between_those_O_Å": 2.72, "nearest_O's_metals": "Ga at 1.81 Å (4 O), Ga at 1.91 Å (4 O)", "its_metals": "Ga at 1.77 Å (3 O)", "Bader_charge_e": -0.02}], "atoms_within_3.5_Å_of_the_moving_H_xyz": "H 0.00 0.00 0.00; O -0.46 1.25 0.35; Ga -0.22 -1.37 -1.11; Ga 1.89 -0.72 0.92; Ga 0.41 2.05 -1.01; O 1.69 0.81 1.94; O 0.79 -1.76 2.04; O -1.19 -0.61 -2.53; Ga -0.35 2.02 2.09; O -1.52 -2.63 -0.52; O -3.21 0.30 0.20; O 2.67 -1.85 -0.31; O -1.18 0.75 3.14; O 1.65 3.02 -0.03", "imaginary_wavenumber_cm⁻¹": 1167}, "end": {"hydrogen_is": "a hydroxyl", "hydrogen": [{"nearest_O_Å": 1.003, "next_O_Å": 1.62, "between_those_O_Å": 2.6, "nearest_O's_metals": "Ga at 1.85 Å (4 O), Ga at 1.96 Å (4 O)", "Bader_charge_e": 0.64}], "trapped_electrons": {"of_the_highest_filled_level": "Ga with 3 O has 19% (and gains 0.64 e), Ga with 3 O has 18% (and gains 0.62 e)", "closest_of_those_metals": "Ga–Ga at 2.46 Å, against 3.17 in the perfect film"}}, "end_over_the_start_eV": {"r²SCAN": -0.14, "HSE06": -0.2, "DD-PBE0": -0.17, "HISS": -0.1, "HSE06, relaxed": -0.22}, "barrier_eV": {"r²SCAN": 1.08, "HSE06": 1.07, "DD-PBE0": 1.11, "HISS": 1.19, "HSE06, relaxed": 1.07}, "barrier's_range_across_methods": {"eV": 0.12, "percent_of_their_mean": 11}, "zero-point_change_eV": -0.05, "rates": {"100 °C": {"prefactor_THz": 200.0, "log10_of_the_rate_per_second": {"r²SCAN": -0.3, "HSE06": -0.2, "DD-PBE0": -0.6, "HISS": -1.8, "HSE06, relaxed": -0.2}, "range_in_decades": 1.6, "H's_rate_over_D's": 3.7}, "250 °C": {"prefactor_THz": 84.0, "log10_of_the_rate_per_second": {"r²SCAN": 3.5, "HSE06": 3.6, "DD-PBE0": 3.3, "HISS": 2.5, "HSE06, relaxed": 3.6}, "range_in_decades": 1.1, "H's_rate_over_D's": 2.2}, "400 °C": {"prefactor_THz": 59.0, "log10_of_the_rate_per_second": {"r²SCAN": 5.7, "HSE06": 5.7, "DD-PBE0": 5.5, "HISS": 4.9, "HSE06, relaxed": 5.8}, "range_in_decades": 0.9, "H's_rate_over_D's": 1.9}}}, {"hop": "H moves among the metals", "saddles_on_the_way": 3, "H_moves_Å": [2.22], "film's_change": {"furthest_move": "O by 1.60 Å", "move_over_0.5_Å": "4 O and 2 Ga", "bonds_broken": "4 Ga–O", "bonds_made": "3 Ga–O"}, "saddle": {"its_unstable_mode_moves_most": "O", "hydrogen": [{"nearest_O_Å": 2.196, "its_metals": "Ga at 1.61 Å (4 O), In at 2.26 Å (6 O)", "Bader_charge_e": -0.4}], "moving_O's_metals": "Ga at 1.76 Å (4 O), Ga at 1.84 Å (4 O)", "atoms_within_3.5_Å_of_the_moving_O_xyz": "O 0.00 0.00 0.00; Ga 0.89 0.64 -1.38; Ga 0.09 0.68 1.70; H -0.27 -2.16 -0.29; O -1.62 1.67 1.40; O 2.20 1.58 -0.42; O 2.26 -0.57 1.66; Ga -2.81 0.61 0.49; O -0.66 -0.64 2.77; O -2.70 -1.09 -0.24; O -0.27 1.23 -2.67; O 1.35 1.89 2.24; Ga 2.41 -2.07 0.64; Ga 2.82 1.20 1.29; Ga 0.30 -2.95 -1.58", "imaginary_wavenumber_cm⁻¹": 88}, "end": {"hydrogen_is": "H on metal", "hydrogen": [{"nearest_O_Å": 2.184, "its_metals": "Ga at 1.70 Å (4 O), In at 1.93 Å (6 O)", "Bader_charge_e": -0.41}]}, "end_over_the_start_eV": {"r²SCAN": 1.23, "HSE06": 1.28, "DD-PBE0": 1.33, "HISS": 1.46, "HSE06, relaxed": 1.24}, "barrier_eV": {"r²SCAN": 1.41, "HSE06": 1.43, "DD-PBE0": 1.45, "HISS": 1.5, "HSE06, relaxed": 1.43}, "barrier's_range_across_methods": {"eV": 0.09, "percent_of_their_mean": 6}, "zero-point_change_eV": -0.01, "rates": {"100 °C": {"prefactor_THz": 46.0, "log10_of_the_rate_per_second": {"r²SCAN": -5.3, "HSE06": -5.7, "DD-PBE0": -5.9, "HISS": -6.5, "HSE06, relaxed": -5.6}, "range_in_decades": 1.2, "H's_rate_over_D's": 1.1}, "250 °C": {"prefactor_THz": 48.0, "log10_of_the_rate_per_second": {"r²SCAN": 0.1, "HSE06": -0.1, "DD-PBE0": -0.3, "HISS": -0.7, "HSE06, relaxed": -0.1}, "range_in_decades": 0.9, "H's_rate_over_D's": 1.1}, "400 °C": {"prefactor_THz": 48.0, "log10_of_the_rate_per_second": {"r²SCAN": 3.2, "HSE06": 3.0, "DD-PBE0": 2.9, "HISS": 2.5, "HSE06, relaxed": 3.0}, "range_in_decades": 0.7, "H's_rate_over_D's": 1.0}}, "notes": ["In HISS there is little or no barrier back, so the end wouldn't last."]}, {"hop": "from H on metal to a hydroxyl", "saddles_on_the_way": 1, "H_moves_Å": [2.32], "film's_change": {"furthest_move": "Ga by 0.51 Å", "move_over_0.5_Å": "1 Ga", "bonds_broken": "1 Ga–O", "bonds_made": "1 Ga–O"}, "saddle": {"its_unstable_mode_moves_most": "H", "hydrogen": [{"nearest_O_Å": 1.36, "next_O_Å": 2.48, "between_those_O_Å": 2.66, "nearest_O's_metals": "Ga at 1.90 Å (5 O), Ga at 1.92 Å (4 O)", "its_metals": "Ga at 1.76 Å (3 O), Ga at 2.19 Å (5 O)", "Bader_charge_e": 0.09}], "atoms_within_3.5_Å_of_the_moving_H_xyz": "H 0.00 0.00 0.00; O 0.90 0.19 1.00; Ga -0.80 1.04 -1.17; Ga 2.03 -0.80 -0.16; O 0.55 2.37 -0.49; O 0.88 -2.23 -0.77; O -2.03 1.63 0.11; Ga 1.26 2.07 1.18; Ga -0.77 -1.96 -1.73; O 0.20 -2.14 2.12; Ga -1.55 1.82 1.91; O -2.08 0.27 2.77; Ga 1.59 -1.00 2.93; O 2.82 -0.71 -1.93", "imaginary_wavenumber_cm⁻¹": 1305}, "end": {"hydrogen_is": "a hydroxyl", "hydrogen": [{"nearest_O_Å": 0.971, "next_O_Å": 2.2, "between_those_O_Å": 2.58, "nearest_O's_metals": "Ga at 1.98 Å (5 O), Ga at 1.99 Å (4 O), Ga at 2.28 Å (6 O)", "Bader_charge_e": 0.59}], "trapped_electrons": {"of_the_highest_filled_level": "Ga with 3 O has 25% (and gains 0.84 e), Ga with 4 O has 14% (and gains 0.35 e)", "closest_of_those_metals": "Ga–Ga at 2.60 Å, against 3.24 in the perfect film"}}, "end_over_the_start_eV": {"r²SCAN": 0.74, "HSE06": 0.71, "DD-PBE0": 0.74, "HISS": 0.8, "HSE06, relaxed": 0.71}, "barrier_eV": {"r²SCAN": 1.62, "HSE06": 1.72, "DD-PBE0": 1.8, "HISS": 2.0, "HSE06, relaxed": 1.72}, "barrier's_range_across_methods": {"eV": 0.38, "percent_of_their_mean": 22}, "zero-point_change_eV": -0.09, "rates": {"100 °C": {"prefactor_THz": 760.0, "log10_of_the_rate_per_second": {"r²SCAN": -7.0, "HSE06": -8.3, "DD-PBE0": -9.5, "HISS": -12.1, "HSE06, relaxed": -8.4}, "range_in_decades": 5.2, "H's_rate_over_D's": 4.3}, "250 °C": {"prefactor_THz": 200.0, "log10_of_the_rate_per_second": {"r²SCAN": -1.3, "HSE06": -2.2, "DD-PBE0": -3.1, "HISS": -5.0, "HSE06, relaxed": -2.3}, "range_in_decades": 3.7, "H's_rate_over_D's": 2.3}, "400 °C": {"prefactor_THz": 120.0, "log10_of_the_rate_per_second": {"r²SCAN": 2.0, "HSE06": 1.2, "DD-PBE0": 0.6, "HISS": -0.9, "HSE06, relaxed": 1.2}, "range_in_decades": 2.9, "H's_rate_over_D's": 1.9}}}], "notes": ["The search ended while the defect was still finding lower forms, so few of this one's hops were tried."]}], "note_on_the_runs": "A run of rough relaxations has up to four, with the time of all and the steps of the longest.", "run_times": ["rough r²SCAN relaxations of a search, in our DFT code, 27 runs (180 atoms): 459 to 1,574 s each on 4 vCPUs (AMD EPYC, AMD EPYC 9755, Intel Xeon).", "rough r²SCAN bands, with their saddles and descents, in our DFT code, 36 runs (180 atoms): 316 to 2,565 s each on 8 vCPUs (AMD EPYC, AMD EPYC 9755, Intel Xeon).", "rough r²SCAN bands, with their saddles and descents, in our DFT code, 16 runs (180 atoms): 211 to 2,728 s each on 4 vCPUs (AMD EPYC, Intel Xeon).", "r²SCAN saddle search and single point, in our DFT code, 4 runs (180 atoms): 330 to 693 s each on 8 vCPUs (AMD EPYC 9755, Intel Xeon).", "single points in HSE06, DD-PBE0, HISS, with the search for lower states, in our DFT code, 6 runs (180 atoms): 39 to 50 s each on one H100.", "HSE06 saddle search and single point, in our DFT code, 3 runs (180 atoms): 27 to 45 s each on one H100.", "r²SCAN relaxation and single point, in our DFT code, 3 runs (180 atoms): 196 to 326 s each on 8 vCPUs (AMD EPYC, AMD EPYC 9755).", "HSE06 relaxation and single point, in our DFT code, 3 runs (180 atoms): 22 to 31 s each on one H100.", "the whole cell's rough r²SCAN force constants, by finite differences, in our DFT code, 4 runs (180 atoms): 184 to 197 s each on one H100."]}